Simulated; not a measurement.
{"property": "nucleation of a metal on a surface: a small cluster, flat against heaped", "metal": "Mn", "atoms": 4, "substrate": "hydroxylated monoclinic HfO₂(-111), with 2.3 terminal OH and 2.3 bridging OH per nm²", "series": ["Mn clusters on hydroxylated monoclinic HfO₂(-111), with 2.3 terminal OH and 2.3 bridging OH per nm², by the number of atoms", "Clusters of 4 atoms on hydroxylated monoclinic HfO₂(-111), with 2.3 terminal OH and 2.3 bridging OH per nm², by the metal", "Clusters of 4 Mn atoms, by the substrate"], "slab": "The slab was cut from the bulk crystal, with 3 trilayers, of which the lowest is held. Water was split on it, at places that were sought with the learned potential PET-MAD and ranked in r²SCAN+rVV10. Its back has the same ending, which is held too. Its cell has 126 atoms. A terminal OH can lean over to bridge two Hf at almost no change of energy, so an adsorbate can move it. On the like face of ZrO₂ every OH is bridging.", "method": "Plane-wave PAW DFT, with a dipole correction, a 2×2 k-mesh and 0.03 eV of Gaussian smearing, from which the energies are extrapolated to none. r²SCAN+rVV10 (cutoff 570 eV) chose the structures. PBEsol (510 eV) and rev-vdW-DF2 (510 eV) relaxed those again wherever they give a value, with no wider search. All are on r²SCAN+rVV10's lattice. HSE06+D3(BJ) (510 eV) gives single points on r²SCAN+rVV10's structures. In the DFT code each final energy had a search for lower electronic states with collinear spins, which doesn't try every magnetic order. There is no spin–orbit, zero-point or thermal term, and no vibrations were calculated. The free atom is in each method's lowest state, which needn't be the real atom's.", "search": "The learned potentials PET-MAD-S v1.6.0 and PET-OMat-S v1.0.0 (with D3) and a third one relaxed 450 random, grown and altered starts, and any that split or came within 4.3 Å of its periodic image was dropped. r²SCAN+rVV10 at 450 eV on a 1×1 k-mesh shifted off Γ began to relax 24 of their low structures, and went on with 9, of which 4 had the full settings. A potential also chose some of the relaxations' steps, but every structure here ends on DFT's own forces (at most 0.06 eV/Å, or 0.08 in the other relaxed methods).", "definitions": "A cluster is heaped if an atom sits on top of others, or stands over 1.2 Å above one and clearly further from the slab, so an upright one counts. Any other is called flat, and can be tilted, puckered or even three-dimensional. Either may be a saddle. One under which a bond of the slab has parted counts apart, as reacted. Reactions, alloying and defects weren't searched for. But for their difference, the energies are of the lower of flat and heaped, and a positive binding is a gain.", "known_errors": "This method missed our own marks against measurements. In r²SCAN+rVV10, dimers' binding on metals had a median error of 47% (0.09 eV; always guessing the measured median gives 34%), too strong in 6 of 14, with the right sign in 10 of 11 changes over 0.1 eV. Lone atoms' binding, nearly all on metals, had a median error of 26% (0.53 eV; always guessing the measured median gives 15%), too strong in 21 of 26, with the right sign in 48 of 62 changes over 0.1 eV. Whether the flat cluster of six is the lower gave the observed wetting in 50 of 59 pairs, and wrongly said 'wets' in 9 and 'does not wet' in 0, while guessing that metals alone are wetted gets 50. No nitride, silica or passivated face was among these. A search of twice the effort from another seed, on 25 random pairs of this sort, ended over 0.1 eV lower for 8 of 129 structures and as much higher for 1 (by at most 1.2 eV, or 11% of that one's binding against free atoms). It found 6 forms that the first hadn't, and missed 3. With a denser mesh (and a metal one layer thicker) or a wider sheet, the binding per atom of 12 clusters of four against free atoms moved by at most 0.09 eV (2%). Heaped less flat moved by at most 0.11 eV (10% of its mean size), but for one case whose new search missed the lowest heap, by 2.0 eV.", "doubts": ["Some of these results are doubtful; see the notes after them."], "energies_eV": {"heaped less flat, for the whole cluster (positive if flat is lower)": {"r²SCAN+rVV10": 0.09, "HSE06+D3(BJ)": 0.13}, "binding per atom, against lone adatoms": {"r²SCAN+rVV10": 0.59, "HSE06+D3(BJ)": 0.58}, "binding of the last atom, against a lone adatom": {"r²SCAN+rVV10": 0.96}, "binding per atom, against free atoms": {"r²SCAN+rVV10": 1.95, "HSE06+D3(BJ)": 1.56}, "binding against two clusters, of 2 and 2 atoms": {"r²SCAN+rVV10": 0.33, "HSE06+D3(BJ)": 0.28}}, "agreement_on_the_sign": {"heaped less flat, for the whole cluster (positive if flat is lower)": "all 2 methods agree", "binding per atom, against lone adatoms": "all 2 methods agree"}, "changes_of_form": ["In PBEsol the flat cluster reacted with the surface.", "In rev-vdW-DF2 the flat cluster reacted with the surface."], "reacted_over_the_lowest_intact_in_r²SCAN+rVV10_eV": -1.29, "structures_in_r²SCAN+rVV10": {"surface_cell_ang": [[11.87, 0.0], [-4.94, 11.03]], "flat": {"shape": "planar", "raised_atoms": 0, "distances_between_neighbours_ang": [2.54, 2.57, 2.77, 2.81, 3.05], "each_atom's_nearest_in_the_slab_ang": ["O 2.08", "O 2.05, O 2.08", "O 2.05", "O 2.08, O 2.35"], "heights_over_the_clean_slab's_highest_atom_but_H_ang": [1.27, 0.58, 0.73, 0.51], "largest_move_of_a_slab_atom_but_H_ang": 0.38, "bader_charge_e": 1.13, "atoms'_Hirshfeld_moments_muB": [4.3, -4.4, -4.4, -4.3], "moment_of_the_cell_muB": -8.0, "highest_filled_and_lowest_empty_level_on_the_mesh_from_the_vacuum_eV": [-3.71, -2.93], "binding_within_the_cluster_lifted_off_and_frozen_eV": 3.23, "binding_of_that_frozen_cluster_to_the_slab_eV": 4.58, "distance_to_its_periodic_image_ang": 7.0, "atoms_from_its_middle_ang": ["Mn -0.04 1.02 0.49", "Mn -2.44 0.41 -0.19", "Mn 2.47 -0.03 -0.04", "Mn 0.02 -1.40 -0.26"], "nearest_slab_atoms_ang": ["O 3.03 0.69 -1.87", "O -2.46 0.42 -2.24", "O 0.78 -3.27 -0.72", "O 0.36 1.72 -1.43", "O -4.47 0.40 -0.68", "O -0.01 -1.04 -2.59", "H 0.89 2.58 -1.14", "H 1.64 -3.31 -0.27", "H -5.19 0.64 -0.10", "Hf 4.08 -1.31 -2.32", "Hf 1.14 -2.84 -2.78", "Hf -1.52 2.43 -2.38", "Hf -2.04 -1.66 -2.62", "Hf 1.23 0.57 -3.02", "O -0.87 -3.43 -2.73", "Hf -4.52 0.82 -2.77"]}, "heaped": {"shape": "three-dimensional", "raised_atoms": 1, "distances_between_neighbours_ang": [2.54, 2.65, 2.66, 2.69, 2.78], "each_atom's_nearest_in_the_slab_ang": ["O 2.02", "O 2.00, O 2.23", "H 2.67", "O 2.05, O 2.09"], "heights_over_the_clean_slab's_highest_atom_but_H_ang": [0.76, 0.6, 2.19, 0.58], "largest_move_of_a_slab_atom_but_H_ang": 0.83, "bader_charge_e": 0.95, "atoms'_Hirshfeld_moments_muB": [4.7, -4.1, 4.9, -4.0], "moment_of_the_cell_muB": 2.0, "highest_filled_and_lowest_empty_level_on_the_mesh_from_the_vacuum_eV": [-3.58, -2.78], "binding_within_the_cluster_lifted_off_and_frozen_eV": 3.44, "binding_of_that_frozen_cluster_to_the_slab_eV": 4.28, "distance_to_its_periodic_image_ang": 9.2, "atoms_from_its_middle_ang": ["Mn -1.08 1.01 -0.27", "Mn 1.56 1.29 -0.43", "Mn 0.62 -0.66 1.16", "Mn -1.09 -1.64 -0.45"], "nearest_slab_atoms_ang": ["O 3.42 1.83 -0.91", "O -0.87 1.47 -2.23", "O -2.82 -2.65 -0.87", "O -0.61 -2.53 -2.27", "O 1.57 1.13 -2.65", "H -3.59 -2.34 -0.38", "H 4.20 1.59 -0.39", "H 1.97 -1.78 -0.86", "Hf 0.22 -0.48 -2.62", "Hf -2.70 -1.98 -2.92", "O 2.08 -1.33 -1.71", "H -3.11 3.16 -1.29", "Hf 0.44 3.02 -2.87", "O -3.63 2.39 -1.66", "Hf 3.57 1.67 -3.01"]}, "reacted": {"shape": "planar", "distances_between_neighbours_ang": [2.51, 2.59, 2.63, 2.73, 2.97], "each_atom's_nearest_in_the_slab_ang": ["O 2.01", "O 2.21, O 2.22", "O 2.22", "H 1.90, O 1.91"], "heights_over_the_clean_slab's_highest_atom_but_H_ang": [1.45, 0.43, 0.91, 0.65], "slab_bonds_parted": {"H–O": 1}, "largest_move_of_a_slab_atom_but_H_ang": 0.22, "bader_charge_e": 1.74, "atoms'_Hirshfeld_moments_muB": [4.4, -4.4, -4.6, 4.5], "moment_of_the_cell_muB": 0.0, "highest_filled_and_lowest_empty_level_on_the_mesh_from_the_vacuum_eV": [-3.98, -2.93], "distance_to_its_periodic_image_ang": 8.2, "atoms_from_its_middle_ang": ["Mn 1.33 -1.49 0.59", "Mn 1.13 0.88 -0.43", "Mn -1.08 -1.04 0.05", "Mn -1.37 1.66 -0.21"], "nearest_slab_atoms_ang": ["H -0.72 3.40 -0.60", "O -3.15 1.65 -0.92", "O 2.58 -2.27 -0.78", "O 1.79 2.74 -1.42", "O -1.71 -1.87 -1.91", "O 1.63 0.27 -2.51", "O -0.80 1.69 -2.37", "H 3.51 -2.33 -0.53", "H 2.28 3.49 -0.98", "H 1.66 -3.92 -1.00", "Hf -0.46 -0.31 -2.72", "Hf -2.98 2.10 -2.79", "H -3.99 0.02 -1.11", "Hf 0.01 3.70 -2.44", "Hf 2.84 1.87 -3.13"]}}, "states_in_HSE06+D3(BJ)": {"flat": {"moment_of_the_cell_muB": -8.0, "highest_filled_and_lowest_empty_level_on_the_mesh_from_the_vacuum_eV": [-3.66, -2.56]}, "heaped": {"moment_of_the_cell_muB": 2.0, "highest_filled_and_lowest_empty_level_on_the_mesh_from_the_vacuum_eV": [-3.76, -2.44]}, "clean slab": {"band_edges_from_the_vacuum_on_a_2x2_mesh_through_Gamma_eV": [-7.74, -1.76]}, "D3's_part_of_heaped_less_flat_which_can_jump_with_coordination_eV": 0.17}, "lone_adatom": {"binding_against_the_free_atom_eV": {"r²SCAN+rVV10": 1.36, "PBEsol": 1.36, "rev-vdW-DF2": 1.08, "HSE06+D3(BJ)": 0.99}, "in_r²SCAN+rVV10": {"each_atom's_nearest_in_the_slab_ang": ["O 2.11, O 2.16"], "heights_over_the_clean_slab's_highest_atom_but_H_ang": [0.55], "largest_move_of_a_slab_atom_but_H_ang": 0.13, "bader_charge_e": 0.42, "atoms'_Hirshfeld_moments_muB": [5.1], "moment_of_the_cell_muB": 5.0, "highest_filled_and_lowest_empty_level_on_the_mesh_from_the_vacuum_eV": [-4.36, -2.47]}}, "free_atom's_unpaired_electrons": {"r²SCAN+rVV10": 5.0, "PBEsol": 5.0, "rev-vdW-DF2": 5.0, "HSE06+D3(BJ)": 5.0}, "clean_slab_in_r²SCAN+rVV10": {"band_edges_from_the_vacuum_on_a_2x2_mesh_through_Gamma_eV": [-7.01, -2.15]}, "other_runs": "Those of the lone adatom, the clean slab and the other references are in this pair's record of two atoms, and each smaller cluster's in its own.", "notes_on_the_results": {"doubts": ["With 4 Mn a reacted structure lies lower in r²SCAN+rVV10, so the intact ones that the energies use are only metastable."]}, "run_times": ["relaxations with a learned potential, and not DFT, 5 runs (130 atoms): 1 to 22 s each on one shared H100.", "search for a cluster's structures on the learned potential PET-MAD-S v1.6.0 (130 atoms): 1,270 s on 8 vCPUs (AMD EPYC).", "search for a cluster's structures on the learned potential PET-OMat-S v1.0.0 (130 atoms): 659 s on 8 vCPUs (AMD EPYC).", "r²SCAN+rVV10 points of a first look at a cluster, in the DFT code, 14 runs (130 atoms): 18 to 34 s each on one H100.", "r²SCAN+rVV10 points of a first look at a cluster (first steps chosen on PET-MAD-S v1.6.0, corrected to them), in the DFT code, 5 runs (130 atoms): 37 to 50 s each on one H100.", "r²SCAN+rVV10 points of a first look at a cluster (first steps chosen on PET-OMat-S v1.0.0, corrected to them), in the DFT code, 5 runs (130 atoms): 28 to 38 s each on one H100.", "r²SCAN+rVV10 points that relax a cluster, in the DFT code, 4 runs (130 atoms): 28 to 88 s each on one H100.", "r²SCAN+rVV10 points that relax a cluster (first steps chosen on PET-OMat-S v1.0.0, corrected to them), in the DFT code, 4 runs (130 atoms): 30 to 98 s each on one H100.", "r²SCAN+rVV10 points that relax a cluster (first steps chosen on PET-MAD-S v1.6.0, corrected to them), in the DFT code (130 atoms): 84 s on one H100.", "r²SCAN+rVV10 points that relax a cluster, with the search for lower states, in the DFT code, 3 runs (130 atoms): 113 to 259 s each on one H100.", "r²SCAN+rVV10 points that relax a cluster, with the search for lower states (first steps chosen on PET-OMat-S v1.0.0, corrected to them), in the DFT code (130 atoms): 82 s on one H100.", "PBEsol points that relax a cluster, with the search for lower states, in the DFT code (130 atoms): 126 s on one H100.", "rev-vdW-DF2 points that relax a cluster, with the search for lower states, in the DFT code, 2 runs (130 atoms): 62 to 103 s each on one H100.", "HSE06+D3(BJ) single point of a cluster on its slab, with the search for lower states, in the DFT code, 2 runs (130 atoms): 220 to 320 s each on one H100.", "r²SCAN+rVV10 single points of a cluster lifted off its slab, with the search for lower states, in the DFT code, 2 runs (4 atoms): 14 to 15 s each on one H100.", "PBEsol points that relax a cluster, with the search for lower states (first steps chosen on PET-OMat-S v1.0.0, corrected to them), in the DFT code (130 atoms): 96 s on one H100.", "rev-vdW-DF2 points that relax a cluster, with the search for lower states (first steps chosen on PET-OMat-S v1.0.0, corrected to them), in the DFT code (130 atoms): 83 s on one H100."]}